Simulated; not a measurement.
{"material": "Pm-3n V₃Sb(110) on I-42d CuGaTe₂(110)", "family": "metals on semiconductors and insulators", "design": {"substrate": "CuGaTe2", "film": "V3Sb", "fit": 1}, "method": "One abrupt interface between two stoichiometric slabs in vacuum, at 0 K, with the film strained to the substrate. Indices are on the axes of each space group's standard setting. Each crystal was relaxed beforehand in r²SCAN+rVV10 in VASP. The learned potential PET-MAD ranked its faces and endings, and with D3 chose the arrangement, and but for magnetic metals and some other magnets set the film's thinning and inner displacements and each slab's far face, which DFT holds as they are. r²SCAN+rVV10 in our DFT code (PAW, 480 eV, dipole correction) relaxed up to 6 Å on each side of the interface, and the same atoms of each slab alone, for up to three pairs of endings. The values are those of the pair with the highest work of separation less the cost of its two cuts, which is the potential's less what the bare slabs gain in DFT. Band edges are those of the unstrained bulk crystals in HSE06, plus any spin–orbit shift from r²SCAN in VASP, lined up by the atoms' potentials in each slab's middle, and followed to the interface along any field there.", "check_against_measurements": {"summary": "The barriers were compared with published measurements on 249 pairs, whatever face was measured and with a pair's two barriers related by its measured gap, and were 0.45 eV off for electrons and 0.53 for holes (root mean square), with the largest misses on wide gaps. Their differences between two substrates under one metal beat predicting none, though for electrons only narrowly without the gaps of over 5 eV, but those between two metals on one substrate didn't: they were 0.44 eV off against 0.38, though 70% of those measured at 0.2 eV or more had the right sign. The works were compared with those of 62 pairs, mostly from liquid drops on ceramics or glass and then raised by 28% (the median by which the solid metals' calculated surface energies exceed their liquids' measured surface tensions), and were 0.76 J/m² too high on average, most of all on nitrides, SiC and diamond, and their differences were worse than predicting none (1.04 against 0.54 J/m²). The dipole is unchecked. Where two metals' barriers were calculated to differ by 0.65 eV or more, the measured difference was typically a third of that, so a ranking of metals is the calculation's, and may not hold in real contacts. The 25 electron barriers that were calculated at 0.6 eV or less, with 1.5 eV or more for holes, were 0.5 eV too low on average. About a fifth of the library was added after this comparison: most of its magnets, ordered alloys and semimetals, every crystal of over 24 atoms, and those with Pr, Nd or a noble gas. Eleven electron barriers with those metals, seven of them Cr's, were then 0.77 eV off, or 0.43 without Cr on BN, which was 2.2 eV too low. Three more were stopped unfinished.", "properties": {"electron barrier": {"bar": "missed, with an error in a change of substrate of 0.63 eV, against a bar of 0.40 and 1.31 for predicting no change", "least_change_taken_as_resolved": "0.65 eV"}, "hole barrier": {"bar": "missed, with an error in a change of substrate of 0.80 eV, against a bar of 0.40 and 1.71 for predicting no change", "least_change_taken_as_resolved": "0.8 eV"}}, "failed": {"a barrier's change between two metals on one substrate": "an error of 0.44 eV, against a bar of 0.40 and 0.38 for predicting no change", "work of separation": "an error in a change of 1.04 J/m², against a bar of 0.45 and 0.54 for predicting no change"}}, "known_limit": "Against measurements of liquid metals on crystals with a gap, this method's works of separation did worse than predicting no change. They are those of ideal, clean faces, and can be many times the measured ones, above all on diamond, SiC and nitrides. Our DFT code often warns that a k-mesh, which is shifted off Γ, lacks the crystal's symmetry. For 107 bulk crystals with that warning, the HSE06 gaps were within 0.1 eV of VASP's. Its effect on the slabs is untested.", "warnings": ["Nothing tests how far the two crystals would react in time, or whether this interface could be grown. Other faces, endings or oxygen contents can give very different values."], "caution": "Some of these results are doubtful; see the notes after them.", "substrate": {"formula": "CuGaTe2", "space_group": "I-42d", "lattice_lengths_A": [6.003, 6.003, 11.971], "face": "(110)", "cells_in_the_ending": 1, "outer_planes_before_relaxing": "CuGaTe₂, CuGaTe₂ at 2.2 Å", "on_the_relaxed_bare_face": "each element's outermost atom lies at a depth of 0.0 Å for Te, 0.9 Å for Ga and 0.9 Å for Cu", "hse06_gap_eV": 1.2, "r2scan_rvv10_gap_without_spin_orbit_coupling_eV": 0.78, "spin_orbit_coupling_included": true, "bare_ionisation_energy_eV": 4.98, "bare_electron_affinity_eV": 3.78}, "film": {"formula": "V3Sb", "space_group": "Pm-3n", "lattice_lengths_A": [4.899, 4.899, 4.899], "face": "(110)", "cells_in_the_ending": 1, "outer_planes_before_relaxing": "V₂, V₂ at 0.9 Å, V₂ at 1.7 Å, Sb₂ at 2.6 Å", "on_the_relaxed_bare_face": "each element's outermost atom lies at a depth of 0.0 Å for V and 2.5 Å for Sb", "note": "The lattice lengths are the unstrained crystal's, and the bare levels the strained film's.", "bare_work_function_eV": 3.84}, "fit": "3 cells of V₃Sb(110) on 2 of CuGaTe₂(110), with [1-11] along [1-10], in 101.6 Å² and 184 atoms; the film is strained by +0.1% and −0.2% in the plane and +0.2% along its normal", "values": {"electron_barrier_eV": 0.73, "hole_barrier_eV": 0.47, "work_of_separation_J_per_m2": 3.22, "shortest_distance_across_A": 2.46, "interface_dipole_eV": -0.67}, "standard_errors": {}, "definitions": {"electron_barrier_eV": "The substrate's conduction edge less the Fermi level.", "hole_barrier_eV": "The Fermi level less the substrate's valence edge.", "work_of_separation_J_per_m2": "The energy to part the interface into two relaxed slabs, with the film still strained.", "shortest_distance_across_A": "The shortest distance between an atom of the substrate and one of the film.", "interface_dipole_eV": "How far joining raises the film's levels against the substrate's, from where a common vacuum level puts them."}, "search": ["the learned potential PET-MAD, with D3's dispersion, relaxed 64 placings of 3 pairs of endings, and has a work of separation of 3.48 J/m² for this one", "CuGaTe₂ ends, before relaxing and in one cell of its face, in CuGaTe₂, CuGaTe₂ at 2.2 Å", "V₃Sb ends, before relaxing and in one cell of its face, in V₂, V₂ at 0.9 Å, V₂ at 1.7 Å, Sb₂ at 2.6 Å"], "other_endings": [], "bonding": "shortest distance across 2.46 Å (V–Ga, the film's atom first); contacts within 1.17 times their covalent radii and 0.7 Å of both atoms' shortest: V–Ga 13.8 per nm² at 2.46–2.91 Å, V–Cu 8.9 per nm² at 2.55–2.82 Å, V–Te 22.6 per nm² at 2.59–3.18 Å", "structure": {"cell_A": [[4.911, 6.925, 0.0], [-9.765, 6.925, 0.0], [0.0, 0.0, 50.4]], "symbols": "Te Cu Ga Te Te Cu Ga Te Te Cu Ga Te Te Cu Ga Te Te Cu Ga Te Te Cu Ga Te Te Cu Ga Te Te Cu Ga Te Te Cu Ga Te Te Cu Ga Te Te Cu Ga Te Te Cu Ga Te Te Cu Ga Te Te Cu Ga Te Te Cu Ga Te Te Cu Ga Te Te Cu Ga Te Te Cu Ga Te Te Cu Ga Te Te Cu Ga Te Te Cu Ga Te Te Cu Ga Te Sb Sb V V V V V V Sb Sb V V V V V V Sb Sb V V V V V V Sb Sb V V V V V V Sb Sb V V V V V V Sb Sb V V V V V V Sb Sb V V V V V V Sb Sb V V V V V V Sb Sb V V V V V V Sb Sb V V V V V V Sb Sb V V V V V V Sb Sb V V V V V V", "substrate_atoms": 88, "positions_from_the_learned_potential_A": [[-0.09, 2.7, 7.82], [2.1, 3.82, 8.51], [4.43, 7.13, 8.48], [2.34, 6.11, 7.54], [-6.1, 9.44, 9.98], [1.43, 6.84, 9.83], [-3.67, 10.45, 10.02], [-1.1, 6.15, 10.07], [2.49, 6.08, 12.07], [-0.0, 0.01, 12.12], [-7.31, 10.37, 12.13], [-0.03, 2.58, 12.18], [-1.23, 6.02, 14.2], [-1.21, 3.46, 14.25], [-6.1, 6.92, 14.25], [-6.06, 9.56, 14.3], [0.04, 2.64, 16.33], [2.46, 3.46, 16.38], [0.0, 0.0, 16.38], [2.43, 6.02, 16.42], [-6.12, 9.48, 18.45], [-6.1, 6.92, 18.5], [-1.21, 3.46, 18.5], [-1.18, 6.1, 18.55], [2.49, 6.1, 20.57], [0.0, 0.0, 20.62], [2.46, 3.46, 20.62], [-0.02, 2.56, 20.67], [-1.23, 6.02, 22.69], [-1.21, 3.46, 22.74], [-6.1, 6.92, 22.74], [-6.06, 9.56, 22.79], [0.06, 2.6, 24.93], [-7.24, 10.31, 25.0], [-9.65, 6.93, 24.92], [2.56, 5.98, 24.95], [-5.76, 9.75, 27.35], [1.29, 6.98, 26.94], [-1.36, 2.95, 27.21], [-0.89, 5.71, 26.35], [3.04, 7.12, 29.01], [-4.26, 11.06, 29.12], [-6.84, 7.5, 29.27], [0.79, 4.0, 29.1], [-2.51, 9.63, 7.82], [-5.24, 3.82, 8.51], [-2.91, 7.13, 8.48], [-5.0, 6.11, 7.54], [1.24, 9.44, 9.98], [-5.91, 6.84, 9.83], [-1.24, 3.53, 10.02], [-8.44, 6.15, 10.07], [-4.85, 6.08, 12.07], [-2.43, 6.94, 12.12], [0.03, 10.37, 12.13], [-2.46, 9.5, 12.18], [-3.66, 12.94, 14.2], [-3.64, 10.39, 14.25], [1.24, 6.92, 14.25], [-3.63, 2.64, 14.3], [-2.39, 9.56, 16.33], [0.03, 10.39, 16.38], [-2.43, 6.92, 16.38], [-4.9, 6.02, 16.42], [1.22, 9.48, 18.45], [1.24, 6.92, 18.5], [-3.64, 10.39, 18.5], [-8.52, 6.1, 18.55], [-4.85, 6.1, 20.57], [-2.43, 6.92, 20.62], [0.03, 10.39, 20.62], [-2.45, 9.48, 20.67], [-3.66, 12.94, 22.69], [-3.64, 10.39, 22.74], [1.24, 6.92, 22.74], [-3.63, 2.64, 22.79], [-2.57, 9.61, 24.92], [-0.18, 10.41, 24.69], [-2.49, 7.0, 24.79], [-4.97, 6.04, 24.86], [0.91, 9.46, 26.82], [-6.31, 7.29, 26.69], [-2.56, 10.28, 27.55], [-8.57, 6.28, 27.32], [-4.52, 6.18, 28.32], [-2.0, 5.06, 28.51], [-4.22, 3.71, 29.27], [-1.66, 7.61, 29.16], [-6.71, 7.41, 42.86], [-4.25, 10.84, 42.86], [-9.15, 6.57, 41.95], [3.07, 4.76, 41.95], [-5.48, 9.13, 41.07], [-3.03, 9.13, 41.06], [-4.25, 11.77, 40.29], [3.08, 6.48, 40.29], [-6.69, 10.86, 39.37], [-4.26, 7.39, 39.37], [-4.25, 9.98, 38.53], [-6.7, 8.27, 38.53], [-5.47, 12.59, 37.67], [-7.93, 5.66, 37.66], [-4.26, 8.26, 36.8], [-6.7, 9.99, 36.8], [-6.7, 7.4, 35.93], [-4.25, 10.86, 35.93], [-9.15, 6.53, 35.09], [3.07, 4.81, 35.11], [-5.47, 9.11, 34.23], [-3.04, 9.11, 34.22], [-4.25, 11.75, 33.35], [3.08, 6.51, 33.35], [-6.69, 10.82, 32.56], [-4.27, 7.42, 32.44], [-4.24, 10.02, 31.51], [-6.7, 8.31, 31.6], [-5.47, 12.56, 30.91], [-7.95, 5.64, 30.87], [-4.27, 8.41, 29.82], [-6.57, 10.09, 29.94], [-1.82, 7.41, 42.86], [-4.27, 3.92, 42.86], [-4.26, 6.57, 41.95], [-1.8, 11.68, 41.95], [-0.58, 9.13, 41.07], [-3.05, 2.2, 41.06], [-4.26, 4.84, 40.29], [-6.7, 6.48, 40.29], [-1.8, 10.86, 39.37], [0.63, 7.39, 39.37], [-4.27, 3.06, 38.53], [-1.81, 8.27, 38.53], [-5.49, 5.66, 37.67], [-3.04, 5.66, 37.66], [0.64, 8.26, 36.8], [-1.8, 9.99, 36.8], [-1.81, 7.4, 35.93], [-4.27, 3.93, 35.93], [-4.26, 6.54, 35.06], [-6.71, 4.81, 35.11], [-0.58, 9.13, 34.24], [-3.04, 2.21, 34.22], [-4.24, 4.83, 33.34], [-6.7, 6.54, 33.34], [-1.79, 10.87, 32.57], [0.62, 7.41, 32.54], [0.64, 9.94, 31.61], [-1.82, 8.34, 31.68], [-5.54, 5.64, 30.78], [-3.02, 5.68, 30.78], [0.76, 8.17, 29.92], [-1.91, 10.2, 30.0], [3.08, 7.41, 42.86], [0.62, 3.92, 42.86], [0.63, 6.57, 41.95], [-1.82, 4.76, 41.95], [-0.6, 2.2, 41.07], [-7.92, 9.13, 41.06], [0.63, 4.84, 40.29], [-1.81, 6.48, 40.29], [-1.82, 3.93, 39.37], [-9.15, 7.39, 39.37], [0.62, 3.06, 38.53], [-1.83, 1.34, 38.53], [-0.59, 5.66, 37.67], [1.85, 5.66, 37.66], [0.62, 1.34, 36.8], [-1.82, 3.07, 36.8], [3.08, 7.4, 35.93], [0.62, 3.93, 35.93], [0.63, 6.52, 35.1], [-1.82, 4.8, 35.07], [-0.6, 2.2, 34.22], [-7.93, 9.12, 34.23], [0.61, 4.8, 33.34], [-1.84, 6.52, 33.33], [-1.83, 3.9, 32.47], [-9.14, 7.42, 32.51], [0.63, 3.02, 31.6], [-1.83, 1.32, 31.57], [-0.58, 5.67, 30.86], [1.85, 5.65, 30.96], [0.49, 1.24, 29.87], [-1.67, 2.97, 29.88]], "relaxed_positions_A": [[-0.09, 2.7, 7.82], [2.1, 3.82, 8.51], [4.43, 7.13, 8.48], [2.34, 6.11, 7.54], [-6.1, 9.44, 9.98], [1.43, 6.84, 9.83], [-3.67, 10.45, 10.02], [-1.1, 6.15, 10.07], [2.49, 6.08, 12.07], [0.0, 0.01, 12.12], [-7.31, 10.37, 12.13], [-0.03, 2.58, 12.18], [-1.23, 6.02, 14.2], [-1.21, 3.46, 14.25], [-6.1, 6.92, 14.25], [-6.06, 9.56, 14.3], [0.04, 2.64, 16.33], [2.46, 3.46, 16.38], [0.0, 0.0, 16.38], [2.43, 6.02, 16.42], [-6.12, 9.48, 18.45], [-6.1, 6.92, 18.5], [-1.21, 3.46, 18.5], [-1.18, 6.1, 18.55], [2.49, 6.1, 20.57], [0.0, 0.0, 20.62], [2.46, 3.46, 20.62], [-0.02, 2.56, 20.67], [-1.23, 6.02, 22.69], [-1.21, 3.46, 22.74], [-6.1, 6.92, 22.74], [-6.06, 9.56, 22.79], [0.02, 2.6, 24.98], [-7.29, 10.32, 24.97], [-9.64, 6.94, 24.9], [2.56, 5.98, 24.94], [-5.72, 9.73, 27.4], [1.33, 6.98, 26.96], [-1.51, 2.92, 27.26], [-0.87, 5.69, 26.39], [3.06, 7.11, 29.09], [-4.24, 11.11, 29.18], [-6.84, 7.43, 29.37], [0.84, 3.9, 29.19], [-2.51, 9.63, 7.82], [-5.24, 3.82, 8.51], [-2.91, 7.13, 8.48], [-5.0, 6.11, 7.54], [1.24, 9.44, 9.98], [-5.91, 6.84, 9.83], [-1.24, 3.53, 10.02], [-8.44, 6.15, 10.07], [-4.85, 6.08, 12.07], [-2.43, 6.94, 12.12], [0.03, 10.37, 12.13], [-2.46, 9.5, 12.18], [-3.66, 12.94, 14.2], [-3.64, 10.39, 14.25], [1.24, 6.92, 14.25], [-3.63, 2.64, 14.3], [-2.39, 9.56, 16.33], [0.03, 10.39, 16.38], [-2.43, 6.92, 16.38], [-4.9, 6.02, 16.42], [1.22, 9.48, 18.45], [1.24, 6.92, 18.5], [-3.64, 10.39, 18.5], [-8.52, 6.1, 18.55], [-4.85, 6.1, 20.57], [-2.43, 6.92, 20.62], [0.03, 10.39, 20.62], [-2.45, 9.48, 20.67], [-3.66, 12.94, 22.69], [-3.64, 10.39, 22.74], [1.24, 6.92, 22.74], [-3.63, 2.64, 22.79], [-2.57, 9.65, 24.92], [-0.18, 10.44, 24.67], [-2.43, 7.03, 24.83], [-4.92, 6.07, 24.87], [0.81, 9.44, 26.81], [-6.24, 7.28, 26.75], [-2.58, 10.34, 27.55], [-8.54, 6.29, 27.28], [-4.52, 6.11, 28.44], [-1.98, 5.01, 28.57], [-4.13, 3.6, 29.32], [-1.63, 7.56, 29.23], [-6.69, 7.35, 42.98], [-4.23, 10.79, 42.98], [-9.13, 6.51, 42.07], [3.09, 4.7, 42.07], [-5.46, 9.07, 41.19], [-3.01, 9.07, 41.18], [-4.23, 11.71, 40.41], [3.1, 6.43, 40.41], [-6.67, 10.8, 39.49], [-4.24, 7.34, 39.49], [-4.23, 9.93, 38.65], [-6.68, 8.21, 38.65], [-5.45, 12.53, 37.79], [-7.91, 5.61, 37.78], [-4.24, 8.21, 36.92], [-6.68, 9.94, 36.92], [-6.68, 7.34, 36.05], [-4.23, 10.8, 36.05], [-9.13, 6.46, 35.21], [3.09, 4.76, 35.22], [-5.45, 9.05, 34.34], [-3.02, 9.05, 34.33], [-4.22, 11.69, 33.46], [3.1, 6.46, 33.45], [-6.66, 10.77, 32.65], [-4.24, 7.39, 32.53], [-4.21, 9.99, 31.54], [-6.7, 8.25, 31.68], [-5.45, 12.56, 31.02], [-7.92, 5.61, 31.02], [-4.27, 8.39, 29.89], [-6.51, 10.04, 30.03], [-1.8, 7.35, 42.98], [-4.25, 3.86, 42.98], [-4.24, 6.51, 42.07], [-1.78, 11.63, 42.07], [-0.56, 9.07, 41.19], [-3.03, 2.15, 41.18], [-4.24, 4.79, 40.41], [-6.68, 6.43, 40.41], [-1.78, 10.8, 39.49], [0.65, 7.34, 39.49], [-4.25, 3.0, 38.65], [-1.79, 8.21, 38.65], [-5.47, 5.61, 37.79], [-3.02, 5.61, 37.78], [0.65, 8.21, 36.92], [-1.79, 9.94, 36.92], [-1.79, 7.34, 36.05], [-4.25, 3.88, 36.05], [-4.24, 6.47, 35.16], [-6.7, 4.77, 35.23], [-0.56, 9.07, 34.34], [-3.02, 2.16, 34.33], [-4.22, 4.78, 33.44], [-6.66, 6.5, 33.45], [-1.77, 10.81, 32.68], [0.64, 7.35, 32.66], [0.65, 9.89, 31.69], [-1.78, 8.28, 31.75], [-5.55, 5.6, 30.89], [-3.01, 5.61, 30.85], [0.78, 8.06, 30.04], [-1.87, 10.15, 30.07], [3.1, 7.35, 42.98], [0.64, 3.86, 42.98], [0.65, 6.51, 42.07], [-1.8, 4.7, 42.07], [-0.58, 2.14, 41.19], [-7.91, 9.07, 41.18], [0.65, 4.79, 40.41], [-1.79, 6.43, 40.41], [-1.8, 3.88, 39.49], [-9.13, 7.34, 39.49], [0.64, 3.0, 38.65], [-1.81, 1.29, 38.65], [-0.57, 5.61, 37.79], [1.87, 5.61, 37.78], [0.64, 1.28, 36.92], [-1.8, 3.01, 36.92], [3.1, 7.34, 36.05], [0.64, 3.88, 36.05], [0.66, 6.46, 35.21], [-1.8, 4.75, 35.18], [-0.59, 2.16, 34.33], [-7.9, 9.07, 34.34], [0.64, 4.74, 33.44], [-1.83, 6.46, 33.43], [-1.8, 3.85, 32.57], [-9.12, 7.36, 32.66], [0.66, 2.96, 31.7], [-1.81, 1.26, 31.68], [-0.57, 5.62, 30.93], [1.88, 5.6, 31.03], [0.52, 1.11, 30.0], [-1.63, 2.91, 29.98]], "largest_force_eV_per_A": 0.069}, "notes_on_the_results": {"warnings": ["The joined cell has rearranged, moving an atom of Ga in CuGaTe₂ by 3.0 Å, and another search could end elsewhere.", "The crystals have begun to react or mix, and the values include that. These atoms have lost at least half of their shortest bonds to their own crystal, and are bonded to the other: 1 Te of CuGaTe₂ (from Ga to V)."]}, "run_times": ["structure search with the learned potential PET-MAD and D3 (184 atoms): 596 s on 16 vCPUs (Intel Xeon).", "r²SCAN+rVV10 potentials and edges of a bulk crystal in our DFT code (8 atoms): 8 s on 16 vCPUs (AMD EPYC).", "HSE06 band edges of a bulk crystal in our DFT code (8 atoms): 24 s on 16 vCPUs (Intel Xeon).", "r²SCAN+rVV10 relaxation of a slab in our DFT code, 3 runs (88 to 184 atoms): 120 to 1,579 s each on 16 vCPUs (AMD EPYC, Intel Xeon).", "r²SCAN+rVV10 single point of a slab in our DFT code (184 atoms): 436 s on 60 vCPUs (Intel Xeon).", "r²SCAN+rVV10 single point of a slab in our DFT code, 2 runs (88 to 96 atoms): 146 to 261 s each on 16 vCPUs (AMD EPYC, Intel Xeon)."]}